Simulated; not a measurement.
{"formula": "La2Ni9Zn", "space_group": "Cmmm", "property": "magnetic ground state among collinear orders", "method": {"name": "r²SCAN", "program": "dft", "known_error": "On metals of V to Ni other than oxides and halides in our tests, it told rightly whether a magnet has a net moment or is an antiferromagnet in 82 of 96, made strong magnets' net moments 14% too large on average, and gave moments to 13 of 22 that have no magnetic order. Its competing phases and elements may have used any of our builds. Put on one zero, their energies agreed within 0.13 meV per atom in nine of ten, but about one magnetic run in fifty ended in another state."}, "notes": ["The moments are spins alone, and a site's is that within a sphere whose radius is about 0.4 of its atom's shortest bond.", "A label such as Ni1 counts that element's sites, in the structure's order.", "Moments that are too large can reverse the polarisation's sign, as they do in iron.", "In our tests r²SCAN made most magnetic metals' net moments too large, a few by over half. A weak moment can be several times too large, and even a large one may not be real."], "caution": "Some of these results are doubtful; see the notes after them.", "structure": {"cell": {"a": 4.972, "b": 8.628, "c": 7.964}, "sites": [["La", "4k", 0, 0, 0.2397], ["Ni", "2b", 0.5, 0, 0], ["Ni", "4e", 0.25, 0.25, 0], ["Ni", "4f", 0.25, 0.25, 0.5], ["Ni", "8n", 0, 0.3276, 0.2484], ["Zn", "2c", 0.5, 0, 0.5]], "relaxed_in": "r²SCAN", "starting_structure": "a guess, made by putting other elements into another crystal's structure, and relaxing or resizing it with learned potentials"}, "values": {"magnetic_order": "ferromagnetic", "kind_of_order_is_decided_in_this_method": false, "net_moment_μB_per_formula_unit": 2.07, "magnetisation_T": 0.14, "site_moments_μB": {"La": -0.05, "Ni1": 0.47, "Ni2": 0.45, "Ni3": 0.19, "Ni4": 0.23}, "spin_polarisation_at_fermi_level_percent": -48, "list_of_orders": [{"order": "parallel spins", "energy_meV_per_magnetic_atom": 0}, {"order": "spins opposed in all of the Ni4–Ni4 pairs at 4.01 Å (0.2 to 0.5 μB on only 7/9 of the Ni)", "energy_meV_per_magnetic_atom": 1.0}, {"order": "no moments", "energy_meV_per_magnetic_atom": 25}]}, "ground_state": {"method": "r²SCAN", "program": "dft", "energy_above_hull_meV_per_atom": 6}, "notes_on_the_results": {"notes": ["By their coarse meshes of k-points, the list's energies can be several meV off.", "The polarisation is averaged over about 0.1 eV, and is negative since it favours the minority spin.", "The magnetic order is undecided, since the lowest states are too close to rank with confidence. One of them has opposed spins and no net moment, and the values are for another.", "This is the lowest state found from 11 collinear starts. The list's distances and energies, per magnetic atom, are from rougher runs with fewer k-points, on the structure relaxed from parallel spins. With the full k-points, and relaxed only where that promised a gain, the best other state lies 1.4 meV per magnetic atom higher. The atoms that count as magnetic here are 1/3 of the Ni."]}}